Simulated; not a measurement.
{"material": "P6₃/mmc Ti₂AlC(0001) on I4/mmm Sr₂ZnN₂(110)", "family": "metals on semiconductors and insulators", "design": {"substrate": "Sr2ZnN2", "film": "Ti2AlC", "fit": 1}, "method": "One abrupt interface between two stoichiometric slabs in vacuum, at 0 K, with the film strained to the substrate. Indices are on the axes of each space group's standard setting. Each crystal was relaxed beforehand in r²SCAN+rVV10 in VASP. The learned potential PET-MAD ranked its faces and endings, and with D3 chose the arrangement, and but for magnetic metals and some other magnets set the film's thinning and inner displacements and each slab's far face, which DFT holds as they are. r²SCAN+rVV10 in our DFT code (PAW, 480 eV, dipole correction) relaxed up to 6 Å on each side of the interface, and the same atoms of each slab alone, for up to three pairs of endings. The values are those of the pair with the highest work of separation less the cost of its two cuts, which is the potential's less what the bare slabs gain in DFT. Band edges are those of the unstrained bulk crystals in HSE06, plus any spin–orbit shift from r²SCAN in VASP, lined up by the atoms' potentials in each slab's middle, and followed to the interface along any field there.", "check_against_measurements": {"summary": "The barriers were compared with published measurements on 249 pairs, whatever face was measured and with a pair's two barriers related by its measured gap, and were 0.45 eV off for electrons and 0.53 for holes (root mean square), with the largest misses on wide gaps. Their differences between two substrates under one metal beat predicting none, though for electrons only narrowly without the gaps of over 5 eV, but those between two metals on one substrate didn't: they were 0.44 eV off against 0.38, though 70% of those measured at 0.2 eV or more had the right sign. The works were compared with those of 62 pairs, mostly from liquid drops on ceramics or glass and then raised by 28% (the median by which the solid metals' calculated surface energies exceed their liquids' measured surface tensions), and were 0.76 J/m² too high on average, most of all on nitrides, SiC and diamond, and their differences were worse than predicting none (1.04 against 0.54 J/m²). The dipole is unchecked. Where two metals' barriers were calculated to differ by 0.65 eV or more, the measured difference was typically a third of that, so a ranking of metals is the calculation's, and may not hold in real contacts. The 25 electron barriers that were calculated at 0.6 eV or less, with 1.5 eV or more for holes, were 0.5 eV too low on average. About a fifth of the library was added after this comparison: most of its magnets, ordered alloys and semimetals, every crystal of over 24 atoms, and those with Pr, Nd or a noble gas. Eleven electron barriers with those metals, seven of them Cr's, were then 0.77 eV off, or 0.43 without Cr on BN, which was 2.2 eV too low. Three more were stopped unfinished.", "properties": {"electron barrier": {"bar": "missed, with an error in a change of substrate of 0.63 eV, against a bar of 0.40 and 1.31 for predicting no change", "least_change_taken_as_resolved": "0.65 eV"}, "hole barrier": {"bar": "missed, with an error in a change of substrate of 0.80 eV, against a bar of 0.40 and 1.71 for predicting no change", "least_change_taken_as_resolved": "0.8 eV"}}, "failed": {"a barrier's change between two metals on one substrate": "an error of 0.44 eV, against a bar of 0.40 and 0.38 for predicting no change", "work of separation": "an error in a change of 1.04 J/m², against a bar of 0.45 and 0.54 for predicting no change"}}, "known_limit": "Against measurements of liquid metals on crystals with a gap, this method's works of separation did worse than predicting no change. They are those of ideal, clean faces, and can be many times the measured ones, above all on diamond, SiC and nitrides. Our DFT code often warns that a k-mesh, which is shifted off Γ, lacks the crystal's symmetry. For 107 bulk crystals with that warning, the HSE06 gaps were within 0.1 eV of VASP's. Its effect on the slabs is untested.", "warnings": ["Nothing tests how far the two crystals would react in time, or whether this interface could be grown. Other faces, endings or oxygen contents can give very different values."], "caution": "Some of these results are doubtful; see the notes after them.", "substrate": {"formula": "Sr2ZnN2", "space_group": "I4/mmm", "lattice_lengths_A": [3.841, 3.841, 12.784], "face": "(110)", "cells_in_the_ending": 1, "outer_planes_before_relaxing": "Sr₂ZnN₂, Sr₂ZnN₂ at 2.7 Å", "on_the_relaxed_bare_face": "each element's outermost atom lies at a depth of 0.0 Å for Zn, 0.0 Å for Sr and 0.1 Å for N", "hse06_gap_eV": 1.62, "r2scan_rvv10_gap_without_spin_orbit_coupling_eV": 1.08, "spin_orbit_coupling_included": true, "bare_ionisation_energy_eV": 3.82, "bare_electron_affinity_eV": 2.2}, "film": {"formula": "Ti2AlC", "space_group": "P6_3/mmc", "lattice_lengths_A": [3.052, 3.052, 13.682], "face": "(0001)", "cells_in_the_ending": 1, "outer_planes_before_relaxing": "Ti, C at 1.1 Å, Ti at 2.3 Å", "on_the_relaxed_bare_face": "each element's outermost atom lies at a depth of 0.0 Å for Ti, 1.0 Å for C and 4.4 Å for Al", "note": "The lattice lengths are the unstrained crystal's, and the bare levels the strained film's.", "bare_work_function_eV": 4.63}, "fit": "8 cells of Ti₂AlC(0001) on 2 of Sr₂ZnN₂(110), with [1-100] along [1-10], in 69.4 Å² and 154 atoms; the film is strained by +4.7% and +2.8% in the plane and −1.9% along its normal", "values": {"electron_barrier_eV": -0.12, "hole_barrier_eV": 1.74, "work_of_separation_J_per_m2": 3.31, "shortest_distance_across_A": 2.04, "interface_dipole_eV": 2.55}, "standard_errors": {"electron_barrier_eV": 0.2, "hole_barrier_eV": 0.2, "interface_dipole_eV": 0.2}, "definitions": {"electron_barrier_eV": "The substrate's conduction edge less the Fermi level.", "hole_barrier_eV": "The Fermi level less the substrate's valence edge.", "work_of_separation_J_per_m2": "The energy to part the interface into two relaxed slabs, with the film still strained.", "shortest_distance_across_A": "The shortest distance between an atom of the substrate and one of the film.", "interface_dipole_eV": "How far joining raises the film's levels against the substrate's, from where a common vacuum level puts them.", "standard_errors": "Rough allowances for tied endings, a field in a slab, charge in r²SCAN's bands or a semimetal's gap on the k-mesh. They aren't statistical, and leave out the method's own error."}, "search": ["the learned potential PET-MAD, with D3's dispersion, relaxed 32 placings of 2 pairs of endings, and has a work of separation of 3.69 J/m² for this one", "Sr₂ZnN₂ ends, before relaxing and in one cell of its face, in Sr₂ZnN₂, Sr₂ZnN₂ at 2.7 Å", "Ti₂AlC ends, before relaxing and in one cell of its face, in Ti, C at 1.1 Å, Ti at 2.3 Å"], "other_endings": [], "bonding": "shortest distance across 2.04 Å (Ti–N, the film's atom first); contacts within 1.17 times their covalent radii and 0.7 Å of both atoms' shortest: Ti–N 17.3 per nm² at 2.04–2.10 Å, Ti–Zn 1.4 per nm² at 2.67 Å", "structure": {"cell_A": [[5.432, 0.0, 0.0], [0.0, 12.784, 0.0], [0.0, 0.0, 50.4]], "symbols": "Sr Sr Zn N N Sr Sr Zn N N Sr Sr Zn N N Sr Sr Zn N N Sr Sr Zn N N Sr Sr Zn N N Sr Sr Zn N N Sr Sr Zn N N Sr Sr Zn N N Sr Sr Zn N N Sr Sr Zn N N Sr Sr Zn N N Sr Sr Zn N N Sr Sr Zn N N Sr Sr Zn N N Sr Sr Zn N N Sr Sr Zn N N Sr Sr Zn N N Al Ti C Ti Al Ti C Ti Al Ti C Ti Al Ti C Ti Al Ti C Ti Al Ti C Ti Al Ti C Ti Al Ti C Ti Al Ti C Ti Al Ti C Ti Al Ti C Ti Al Ti C Ti Al Ti C Ti Al Ti C Ti Al Ti C Ti Al Ti C Ti", "substrate_atoms": 90, "positions_from_the_learned_potential_A": [[0.0, 4.3, 7.4], [2.72, 2.09, 7.4], [5.43, 12.78, 7.34], [5.43, 1.82, 7.45], [2.7, 4.57, 7.46], [2.71, 4.38, 10.09], [5.43, 2.02, 10.09], [2.71, 12.78, 10.05], [2.71, 1.82, 10.05], [5.43, 4.57, 10.05], [5.43, 4.37, 12.78], [2.72, 2.02, 12.78], [5.43, 0.0, 12.78], [5.43, 1.83, 12.78], [2.72, 4.57, 12.78], [2.72, 4.37, 15.5], [0.0, 2.02, 15.5], [2.72, 0.0, 15.5], [2.72, 1.83, 15.5], [0.0, 4.57, 15.5], [5.43, 4.37, 18.21], [2.72, 2.02, 18.21], [0.0, 0.0, 18.21], [5.43, 1.83, 18.21], [2.72, 4.57, 18.21], [2.72, 4.37, 20.93], [5.43, 2.02, 20.93], [2.72, 0.0, 20.93], [2.72, 1.83, 20.93], [5.43, 4.57, 20.93], [5.43, 4.37, 23.65], [2.72, 2.02, 23.65], [0.0, 0.0, 23.65], [0.0, 1.83, 23.65], [2.72, 4.57, 23.65], [2.72, 4.41, 26.26], [0.02, 1.98, 26.21], [2.73, 12.78, 26.31], [2.72, 1.85, 26.39], [5.42, 4.52, 26.58], [0.02, 4.32, 29.15], [2.78, 1.74, 28.97], [0.16, 12.76, 29.6], [4.61, 1.59, 30.69], [1.89, 3.22, 30.75], [2.72, 10.69, 7.4], [0.0, 8.48, 7.4], [2.71, 6.39, 7.34], [2.71, 8.21, 7.45], [5.42, 10.96, 7.46], [5.43, 10.77, 10.09], [2.72, 8.41, 10.09], [5.43, 6.39, 10.05], [5.43, 8.21, 10.05], [2.71, 10.96, 10.05], [2.72, 10.76, 12.78], [5.43, 8.41, 12.78], [2.72, 6.39, 12.78], [2.72, 8.22, 12.78], [5.43, 10.96, 12.78], [5.43, 10.76, 15.5], [2.72, 8.41, 15.5], [5.43, 6.39, 15.5], [5.43, 8.22, 15.5], [2.72, 10.96, 15.5], [2.72, 10.76, 18.21], [5.43, 8.41, 18.21], [2.72, 6.39, 18.21], [2.72, 8.22, 18.21], [0.0, 10.96, 18.21], [5.43, 10.76, 20.93], [2.72, 8.41, 20.93], [5.43, 6.39, 20.93], [5.43, 8.22, 20.93], [2.72, 10.96, 20.93], [2.72, 10.76, 23.65], [5.43, 8.41, 23.65], [2.72, 6.39, 23.65], [2.72, 8.22, 23.65], [0.0, 10.96, 23.65], [0.02, 10.8, 26.22], [2.72, 8.37, 26.25], [0.01, 6.39, 26.58], [5.42, 8.26, 26.58], [2.72, 10.93, 26.39], [2.77, 11.0, 28.97], [0.02, 8.44, 29.16], [2.56, 6.38, 29.69], [1.89, 9.51, 30.74], [4.61, 11.14, 30.69], [4.69, 7.96, 43.06], [3.78, 9.56, 40.87], [2.88, 7.96, 39.74], [4.69, 7.96, 38.61], [3.79, 9.56, 36.4], [4.72, 7.98, 34.17], [2.93, 7.96, 33.09], [3.63, 9.73, 31.87], [4.69, 11.16, 43.06], [3.78, 12.76, 40.87], [2.88, 11.16, 39.74], [4.69, 11.16, 38.61], [3.79, 12.76, 36.4], [4.67, 11.16, 34.21], [2.83, 11.18, 33.07], [3.91, 12.76, 31.86], [1.97, 9.56, 43.06], [1.07, 11.16, 40.87], [0.16, 9.56, 39.74], [1.97, 9.56, 38.61], [1.08, 11.16, 36.4], [1.97, 9.57, 34.23], [0.14, 9.55, 33.09], [0.91, 10.96, 31.82], [4.69, 1.57, 43.06], [3.78, 3.17, 40.87], [2.88, 1.57, 39.74], [4.69, 1.57, 38.61], [3.79, 3.17, 36.4], [4.67, 1.57, 34.21], [2.83, 1.55, 33.07], [3.63, 3.0, 31.87], [1.97, 12.76, 43.06], [1.07, 1.57, 40.87], [0.16, 12.76, 39.74], [1.97, 12.76, 38.61], [1.08, 1.57, 36.4], [1.94, 12.76, 34.12], [0.13, 12.76, 33.07], [0.91, 1.77, 31.82], [4.69, 4.77, 43.06], [3.78, 6.37, 40.87], [2.88, 4.77, 39.74], [4.69, 4.77, 38.61], [3.79, 6.37, 36.4], [4.72, 4.75, 34.17], [2.93, 4.77, 33.09], [3.88, 6.37, 32.01], [1.97, 3.17, 43.06], [1.07, 4.77, 40.87], [0.16, 3.17, 39.74], [1.97, 3.17, 38.61], [1.08, 4.77, 36.4], [1.97, 3.15, 34.23], [0.14, 3.18, 33.09], [1.24, 4.69, 31.96], [1.97, 6.37, 43.06], [1.07, 7.96, 40.87], [0.16, 6.37, 39.74], [1.97, 6.37, 38.61], [1.08, 7.96, 36.4], [1.99, 6.36, 34.21], [0.21, 6.36, 33.08], [1.23, 8.03, 31.96]], "relaxed_positions_A": [[0.0, 4.3, 7.4], [2.72, 2.09, 7.4], [5.43, 12.78, 7.34], [5.43, 1.82, 7.45], [2.7, 4.57, 7.46], [2.71, 4.38, 10.09], [5.43, 2.02, 10.09], [2.71, 12.78, 10.05], [2.71, 1.82, 10.05], [5.43, 4.57, 10.05], [5.43, 4.37, 12.78], [2.72, 2.02, 12.78], [5.43, 0.0, 12.78], [5.43, 1.83, 12.78], [2.72, 4.57, 12.78], [2.72, 4.37, 15.5], [0.0, 2.02, 15.5], [2.72, 0.0, 15.5], [2.72, 1.83, 15.5], [0.0, 4.57, 15.5], [5.43, 4.37, 18.21], [2.72, 2.02, 18.21], [0.0, 0.0, 18.21], [5.43, 1.83, 18.21], [2.72, 4.57, 18.21], [2.72, 4.37, 20.93], [5.43, 2.02, 20.93], [2.72, 0.0, 20.93], [2.72, 1.83, 20.93], [5.43, 4.57, 20.93], [5.43, 4.37, 23.65], [2.72, 2.02, 23.65], [0.0, 0.0, 23.65], [0.0, 1.83, 23.65], [2.72, 4.57, 23.65], [2.75, 4.42, 26.28], [0.02, 1.97, 26.25], [2.74, 12.78, 26.31], [2.72, 1.85, 26.35], [5.44, 4.51, 26.46], [0.17, 4.44, 29.08], [2.77, 1.73, 28.99], [0.09, 12.76, 29.6], [4.58, 1.57, 30.74], [1.86, 3.21, 30.78], [2.72, 10.69, 7.4], [0.0, 8.48, 7.4], [2.71, 6.39, 7.34], [2.71, 8.21, 7.45], [5.42, 10.96, 7.46], [5.43, 10.77, 10.09], [2.72, 8.41, 10.09], [5.43, 6.39, 10.05], [5.43, 8.21, 10.05], [2.71, 10.96, 10.05], [2.72, 10.76, 12.78], [5.43, 8.41, 12.78], [2.72, 6.39, 12.78], [2.72, 8.22, 12.78], [5.43, 10.96, 12.78], [5.43, 10.76, 15.5], [2.72, 8.41, 15.5], [5.43, 6.39, 15.5], [5.43, 8.22, 15.5], [2.72, 10.96, 15.5], [2.72, 10.76, 18.21], [5.43, 8.41, 18.21], [2.72, 6.39, 18.21], [2.72, 8.22, 18.21], [0.0, 10.96, 18.21], [5.43, 10.76, 20.93], [2.72, 8.41, 20.93], [5.43, 6.39, 20.93], [5.43, 8.22, 20.93], [2.72, 10.96, 20.93], [2.72, 10.76, 23.65], [5.43, 8.41, 23.65], [2.72, 6.39, 23.65], [2.72, 8.22, 23.65], [0.0, 10.96, 23.65], [0.02, 10.81, 26.25], [2.75, 8.36, 26.28], [0.04, 6.39, 26.49], [5.44, 8.27, 26.46], [2.72, 10.92, 26.35], [2.76, 11.03, 28.99], [0.15, 8.34, 29.08], [2.76, 6.39, 29.63], [1.86, 9.52, 30.77], [4.59, 11.16, 30.73], [4.66, 7.96, 43.12], [3.76, 9.56, 40.94], [2.85, 7.96, 39.81], [4.66, 7.96, 38.68], [3.76, 9.56, 36.47], [4.67, 7.99, 34.23], [2.88, 7.97, 33.15], [3.59, 9.72, 31.89], [4.66, 11.16, 43.12], [3.76, 12.76, 40.94], [2.85, 11.16, 39.81], [4.66, 11.16, 38.68], [3.76, 12.76, 36.47], [4.64, 11.14, 34.25], [2.81, 11.18, 33.11], [3.89, 12.76, 31.9], [1.94, 9.56, 43.12], [1.04, 11.16, 40.94], [0.14, 9.56, 39.81], [1.95, 9.56, 38.68], [1.05, 11.16, 36.47], [1.94, 9.57, 34.29], [0.11, 9.55, 33.12], [0.88, 10.96, 31.85], [4.66, 1.57, 43.12], [3.76, 3.17, 40.94], [2.85, 1.57, 39.81], [4.66, 1.57, 38.68], [3.76, 3.17, 36.47], [4.65, 1.58, 34.25], [2.81, 1.55, 33.11], [3.59, 3.01, 31.89], [1.94, 12.76, 43.12], [1.04, 1.57, 40.94], [0.14, 12.76, 39.81], [1.95, 12.76, 38.68], [1.05, 1.57, 36.47], [1.91, 12.76, 34.14], [0.1, 12.76, 33.12], [0.88, 1.78, 31.85], [4.66, 4.77, 43.12], [3.76, 6.36, 40.94], [2.85, 4.77, 39.81], [4.66, 4.77, 38.68], [3.76, 6.36, 36.47], [4.67, 4.74, 34.23], [2.88, 4.75, 33.15], [3.81, 6.36, 32.09], [1.94, 3.17, 43.12], [1.04, 4.77, 40.94], [0.14, 3.17, 39.81], [1.95, 3.17, 38.68], [1.05, 4.77, 36.47], [1.94, 3.16, 34.29], [0.11, 3.17, 33.12], [1.2, 4.71, 32.02], [1.94, 6.36, 43.12], [1.04, 7.96, 40.94], [0.14, 6.36, 39.81], [1.95, 6.36, 38.68], [1.05, 7.96, 36.47], [1.94, 6.36, 34.27], [0.16, 6.36, 33.11], [1.2, 8.02, 32.01]], "largest_force_eV_per_A": 0.057}, "notes_on_the_results": {"warnings": ["The Fermi level has reached r²SCAN's own conduction band, whose carriers hold it back, so the barriers are less sure. The edges are read just behind the relaxed atoms.", "A negative barrier's size isn't reliable, since the edges were corrected after the charge had settled, and the k-mesh misses the band's extremum. It means that there is little or no barrier, and that the other is about the gap.", "The joined cell has rearranged, moving an atom of N in Sr₂ZnN₂ by 2.3 Å, and another search could end elsewhere.", "The crystals have begun to react or mix, and the values include that. These atoms have lost at least half of their shortest bonds to their own crystal, and are bonded to the other: 2 Sr of Sr₂ZnN₂ (from N to Ti), 2 N of Sr₂ZnN₂ (from Zn to Ti) and 1 Zn of Sr₂ZnN₂ (from N to Ti)."]}, "run_times": ["structure search with the learned potential PET-MAD and D3 (154 atoms): 310 s on 16 vCPUs (Intel Xeon).", "r²SCAN+rVV10 potentials and edges of a bulk crystal in our DFT code (5 atoms): 4 s on 16 vCPUs (AMD EPYC).", "HSE06 band edges of a bulk crystal in our DFT code (5 atoms): 6 s on 16 vCPUs (AMD EPYC).", "r²SCAN+rVV10 relaxation of a slab in our DFT code, 3 runs (64 to 154 atoms): 44 to 1,234 s each on 16 vCPUs (Intel Xeon).", "r²SCAN+rVV10 single point of a slab in our DFT code (154 atoms): 236 s on 60 vCPUs (Intel Xeon).", "r²SCAN+rVV10 single point of a slab in our DFT code, 2 runs (64 to 90 atoms): 39 to 360 s each on 16 vCPUs (Intel Xeon)."]}